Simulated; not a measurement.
{"material": "C2/m BiSe₂(100) on Fd-3m C(110)", "family": "junctions of semiconductors and insulators", "design": {"substrate": "C", "film": "BiSe2", "fit": 1}, "method": "One abrupt interface between two stoichiometric slabs in vacuum, at 0 K, with the film strained to the substrate. Indices are on the axes of each space group's standard setting. Each crystal was relaxed beforehand in r²SCAN+rVV10 in VASP. The learned potential PET-MAD ranked its faces and endings, and with D3 chose the arrangement, and but for magnetic metals and some other magnets set the film's thinning and inner displacements and each slab's far face, which DFT holds as they are. r²SCAN+rVV10 in our DFT code (PAW, 480 eV, dipole correction) relaxed up to 6 Å on each side of the interface, and the same atoms of each slab alone, for up to three pairs of endings. The values are those of the pair with the highest work of separation less the cost of its two cuts, which is the potential's less what the bare slabs gain in DFT. That pair's bare film is then compared, by its shape, with a table, made once beforehand, of the substrates that this library's calculations relaxed for the same cut of its face. Here the most like of them lies clearly above the lowest in a cell that tiles this one, of those with no more paired anions. So the film is also started from that lowest slab, strained to fit, and relaxed and run in the same way as the search's. It ends 0.11 J/m² lower, so the work of separation, the film's bare levels and the dipole are that film's. The field that carries the film's band edges to the interface in the joined cell is still fitted with the search's own film. Band edges are those of the unstrained bulk crystals in HSE06, plus any spin–orbit shift, lined up by the atoms' potentials in each slab's middle, and followed to the interface along any field there. The spin–orbit shifts of BiSe₂ are HSE06's own, on that build. They're how far the whole zone's edges move, against the mean potential, when the coupling is turned on.", "check_against_measurements": {"summary": "The valence offsets were compared with published measurements on 103 pairs, whatever face was measured, and the conduction offsets on 40, many of them derived from measured gaps. They were 0.91 and 0.93 eV off (root mean square). Half of the valence offsets were within 0.38 eV, but 19 missed by over 1 eV, and the worst by 3.9 eV. Sorted afterwards, those with a face that is said to be made neutral by a partly filled plane, or with a warning of a field, did no better than predicting no change, and those with a gap of over 6 eV were about 1.2 eV off. The work and the dipole are unchecked. About a fifth of the library was added after this comparison: most of its magnets, ordered alloys and semimetals, every crystal of over 24 atoms, and those with Pr, Nd or a noble gas.", "properties": {"valence offset": {"bar": "missed, with a mean error in a change of 0.92 eV, against a bar of 0.35 and 1.76 for predicting no change", "least_change_taken_as_resolved": "0.95 eV"}, "conduction offset": {"bar": "missed, with a mean error in a change of 0.70 eV, against a bar of 0.35 and 1.42 for predicting no change", "least_change_taken_as_resolved": "0.95 eV"}}}, "known_limit": "Our DFT code often warns that a k-mesh, which is shifted off Γ, lacks the crystal's symmetry. For 107 bulk crystals with that warning, the HSE06 gaps were within 0.1 eV of VASP's. Its effect on the slabs is untested.", "warnings": ["Nothing tests how far the two crystals would react in time, or whether this interface could be grown. Other faces, endings or oxygen contents can give very different values."], "caution": "Some of these results are doubtful; see the notes after them.", "substrate": {"formula": "C", "space_group": "Fd-3m", "lattice_lengths_A": [3.559, 3.559, 3.559], "face": "(110)", "cells_in_the_ending": 1, "outer_planes_before_relaxing": "C₂, C₂ at 1.3 Å, C₂ at 2.5 Å", "hse06_gap_eV": 5.3, "r2scan_rvv10_gap_without_spin_orbit_coupling_eV": 4.34, "spin_orbit_coupling_included": false, "bare_ionisation_energy_eV": null, "bare_electron_affinity_eV": null}, "film": {"formula": "BiSe2", "space_group": "C2/m", "lattice_lengths_A": [16.756, 4.162, 12.138], "face": "(100)", "cells_in_the_ending": 1, "outer_planes_before_relaxing": "BiSe, Se at 0.7 Å, Bi at 1.3 Å, Se at 1.7 Å", "on_the_relaxed_bare_face": "each element's outermost atom lies at a depth of 0.0 Å for Se and 0.7 Å for Bi", "note": "The lattice lengths are the unstrained crystal's, and the bare levels the strained film's.", "hse06_gap_eV": 0.7, "r2scan_rvv10_gap_without_spin_orbit_coupling_eV": 1.05, "spin_orbit_coupling_included": true, "bare_ionisation_energy_eV": null, "bare_electron_affinity_eV": null}, "fit": "1 cell of BiSe₂(100) on 6 of C(110), with [010] along [1-1-2], in 53.7 Å² and 192 atoms; the film is strained by +4.7% and +1.6% in the plane and −2.0% along its normal", "values": {"valence_offset_eV": null, "conduction_offset_eV": null, "work_of_separation_J_per_m2": null, "shortest_distance_across_A": 2.04, "interface_dipole_eV": null, "alignment": null}, "standard_errors": {}, "definitions": {"valence_offset_eV": "The film's valence edge less the substrate's.", "conduction_offset_eV": "The film's conduction edge less the substrate's.", "work_of_separation_J_per_m2": "The energy to part the interface into two relaxed slabs, with the film still strained.", "shortest_distance_across_A": "The shortest distance between an atom of the substrate and one of the film.", "interface_dipole_eV": "How far joining raises the film's levels against the substrate's, from where a common vacuum level puts them."}, "search": ["C ends, before relaxing and in one cell of its face, in C₂, C₂ at 1.3 Å, C₂ at 2.5 Å", "BiSe₂ ends, before relaxing and in one cell of its face, in BiSe, Se at 0.7 Å, Bi at 1.3 Å, Se at 1.7 Å", "the far face of C, away from the interface, is capped with hydrogen, which the count of atoms includes"], "other_endings": [], "bonding": "shortest distance across 2.04 Å (Se–C, the film's atom first); contacts within 1.17 times their covalent radii and 0.7 Å of both atoms' shortest: Se–C 11.2 per nm² at 2.04–2.27 Å, Bi–C 7.4 per nm² at 2.36–2.46 Å", "structure": {"cell_A": [[2.516, 3.559, 0.0], [-10.066, 7.118, 0.0], [0.0, 0.0, 53.76]], "symbols": "C C C C C C C C C C C C C C C C C C C C C C H H C C C C C C C C C C C C C C C C C C C C C C H H C C C C C C C C C C C C C C C C C C C C C C H H C C C C C C C C C C C C C C C C C C C C C C H H C C C C C C C C C C C C C C C C C C C C C C H H C C C C C C C C C C C C C C C C C C C C C C H H Se Bi Se Bi Se Se Se Se Bi Se Bi Se Se Bi Se Bi Se Se Se Se Bi Se Bi Se Se Bi Se Bi Se Se Se Se Bi Se Bi Se Se Bi Se Bi Se Se Se Se Bi Se Bi Se", "substrate_atoms": 144, "positions_from_the_learned_potential_A": [[-6.29, 9.77, 7.88], [-7.55, 8.91, 7.88], [-7.55, 8.0, 9.11], [-6.29, 7.12, 9.11], [-6.29, 9.79, 10.36], [-7.55, 8.9, 10.36], [-7.55, 8.01, 11.62], [-6.29, 7.12, 11.62], [-8.81, 6.23, 12.88], [-7.55, 8.9, 12.88], [-7.55, 8.01, 14.14], [-6.29, 7.12, 14.14], [-8.81, 6.23, 15.39], [-7.55, 8.9, 15.39], [-7.55, 8.01, 16.65], [-6.29, 7.12, 16.65], [-6.29, 9.78, 17.91], [-7.55, 8.89, 17.92], [-7.54, 7.95, 19.2], [-6.27, 7.1, 19.21], [-6.35, 9.76, 20.39], [-7.57, 8.89, 20.39], [-8.81, 6.81, 6.97], [-7.55, 8.31, 6.97], [-3.77, 6.21, 7.88], [-5.03, 5.36, 7.88], [-5.03, 4.44, 9.11], [-3.78, 3.56, 9.11], [-3.78, 6.23, 10.36], [-5.03, 5.34, 10.36], [-5.03, 4.45, 11.62], [-3.77, 3.56, 11.62], [-3.77, 6.23, 12.88], [-5.03, 5.34, 12.88], [-5.03, 4.45, 14.14], [-3.77, 3.56, 14.14], [-3.77, 6.23, 15.39], [-5.03, 5.34, 15.39], [-5.03, 4.45, 16.65], [-3.77, 3.56, 16.65], [-3.78, 6.23, 17.89], [-5.03, 5.34, 17.89], [-5.03, 4.42, 19.13], [-3.77, 3.59, 19.12], [-3.76, 6.17, 20.34], [-4.98, 5.31, 20.34], [-3.78, 6.81, 6.97], [-5.03, 4.76, 6.97], [-6.29, 6.21, 7.88], [-7.55, 5.36, 7.88], [-5.03, 8.0, 9.11], [-3.78, 7.12, 9.11], [-6.29, 6.23, 10.36], [-5.03, 8.9, 10.36], [-5.03, 8.01, 11.62], [-3.77, 7.12, 11.62], [-6.29, 6.23, 12.88], [-7.55, 5.34, 12.88], [-5.03, 8.01, 14.14], [-3.77, 7.12, 14.14], [-6.29, 6.23, 15.39], [-7.55, 5.34, 15.39], [-5.03, 8.01, 16.65], [-3.77, 7.12, 16.65], [-6.28, 6.22, 17.92], [-5.04, 8.9, 17.93], [-5.04, 8.02, 19.2], [-3.78, 7.13, 19.17], [-6.23, 6.16, 20.46], [-7.53, 5.39, 20.51], [-6.29, 6.81, 6.97], [-5.03, 8.31, 6.97], [-1.26, 6.21, 7.88], [-2.52, 5.36, 7.88], [-2.52, 4.44, 9.11], [-1.26, 3.56, 9.11], [-1.26, 6.23, 10.36], [-2.52, 5.34, 10.36], [-2.52, 4.45, 11.62], [-1.26, 3.56, 11.62], [-3.77, 2.67, 12.88], [-2.52, 5.34, 12.88], [-2.52, 4.45, 14.14], [-1.26, 3.56, 14.14], [-3.77, 2.67, 15.39], [-2.52, 5.34, 15.39], [-2.52, 4.45, 16.65], [-1.26, 3.56, 16.65], [-3.77, 2.67, 17.89], [-2.51, 5.34, 17.89], [-2.51, 4.45, 19.16], [-1.26, 3.56, 19.18], [-1.31, 6.25, 20.33], [-2.51, 5.39, 20.34], [-3.78, 3.25, 6.97], [-2.52, 4.76, 6.97], [1.26, 2.65, 7.88], [-0.0, 1.8, 7.88], [-0.0, 0.89, 9.11], [-8.81, 7.12, 9.11], [1.26, 2.67, 10.36], [0.0, 1.78, 10.36], [0.0, 0.89, 11.62], [-8.81, 7.12, 11.62], [1.26, 2.67, 12.88], [0.0, 1.78, 12.88], [-0.0, 0.89, 14.14], [-8.81, 7.12, 14.14], [1.26, 2.67, 15.39], [0.0, 1.78, 15.39], [0.0, 0.89, 16.65], [-8.81, 7.12, 16.65], [1.26, 2.67, 17.91], [0.0, 1.79, 17.91], [0.0, 0.91, 19.15], [-8.82, 7.11, 19.16], [1.29, 2.66, 20.38], [0.01, 1.83, 20.41], [1.26, 3.25, 6.97], [-0.0, 1.2, 6.97], [-1.26, 2.65, 7.88], [-2.52, 1.8, 7.88], [-0.0, 4.44, 9.11], [1.26, 3.56, 9.11], [-1.26, 2.67, 10.36], [0.0, 5.34, 10.36], [0.0, 4.45, 11.62], [1.26, 3.56, 11.62], [-1.26, 2.67, 12.88], [0.0, 5.34, 12.88], [0.0, 4.45, 14.14], [1.26, 3.56, 14.14], [-1.26, 2.67, 15.39], [0.0, 5.34, 15.39], [0.0, 4.45, 16.65], [1.26, 3.56, 16.65], [-1.26, 2.67, 17.91], [-2.52, 1.78, 17.91], [-0.02, 4.46, 19.2], [1.25, 3.58, 19.18], [-1.28, 2.65, 20.46], [-2.55, 1.85, 20.45], [-1.26, 3.25, 6.97], [-0.0, 4.76, 6.97], [-2.04, 4.12, 46.79], [-4.47, 5.73, 46.41], [-7.21, 6.25, 45.89], [-0.17, 5.13, 44.99], [0.62, 2.45, 44.92], [-3.66, 7.86, 44.79], [-2.51, 5.49, 43.39], [-8.19, 9.45, 42.89], [-7.75, 6.65, 42.53], [-1.78, 2.15, 41.87], [-3.94, 3.72, 41.36], [-5.17, 7.26, 41.3], [-8.82, 7.14, 40.11], [0.01, 3.55, 40.05], [-2.14, 5.12, 39.47], [-6.2, 7.98, 38.9], [-5.83, 5.02, 38.56], [-1.35, 1.88, 37.96], [0.39, 0.64, 36.93], [-5.19, 4.61, 36.32], [-2.31, 5.21, 35.98], [-6.38, 8.07, 35.41], [1.54, 2.52, 34.84], [-2.21, 2.49, 34.77], [-3.34, 5.94, 33.58], [-7.1, 5.91, 33.52], [-9.25, 7.47, 32.95], [-3.23, 3.21, 32.37], [-0.35, 3.81, 32.03], [-5.94, 7.79, 31.43], [-4.2, 6.55, 30.41], [0.29, 3.41, 29.79], [-9.42, 7.57, 29.45], [-3.41, 3.31, 28.88], [-5.56, 4.87, 28.31], [-6.8, 8.4, 28.25], [-0.38, 1.18, 27.06], [-1.62, 4.7, 27.0], [-3.79, 6.26, 26.43], [-7.68, 9.15, 25.81], [-7.62, 6.33, 24.92], [-3.03, 3.01, 24.93], [-1.24, 1.74, 24.01], [-7.63, 8.23, 22.41], [-5.0, 7.35, 22.26], [0.07, 0.29, 21.79], [-1.2, 4.22, 22.23], [-4.42, 4.02, 21.92]], "relaxed_positions_A": [[-6.29, 9.77, 7.88], [-7.55, 8.91, 7.88], [-7.55, 8.0, 9.11], [-6.29, 7.12, 9.11], [-6.29, 9.79, 10.36], [-7.55, 8.9, 10.36], [-7.55, 8.01, 11.62], [-6.29, 7.12, 11.62], [-8.81, 6.23, 12.88], [-7.55, 8.9, 12.88], [-7.55, 8.01, 14.14], [-6.29, 7.12, 14.14], [-8.81, 6.23, 15.39], [-7.55, 8.9, 15.39], [-7.55, 8.01, 16.65], [-6.29, 7.12, 16.65], [-6.29, 9.78, 17.92], [-7.55, 8.89, 17.93], [-7.54, 7.96, 19.21], [-6.26, 7.1, 19.22], [-6.34, 9.77, 20.41], [-7.56, 8.89, 20.41], [-8.81, 6.81, 6.97], [-7.55, 8.31, 6.97], [-3.77, 6.21, 7.88], [-5.03, 5.36, 7.88], [-5.03, 4.44, 9.11], [-3.78, 3.56, 9.11], [-3.78, 6.23, 10.36], [-5.03, 5.34, 10.36], [-5.03, 4.45, 11.62], [-3.77, 3.56, 11.62], [-3.77, 6.23, 12.88], [-5.03, 5.34, 12.88], [-5.03, 4.45, 14.14], [-3.77, 3.56, 14.14], [-3.77, 6.23, 15.39], [-5.03, 5.34, 15.39], [-5.03, 4.45, 16.65], [-3.77, 3.56, 16.65], [-3.78, 6.22, 17.9], [-5.04, 5.34, 17.89], [-5.03, 4.43, 19.12], [-3.77, 3.58, 19.12], [-3.76, 6.16, 20.32], [-4.97, 5.29, 20.34], [-3.78, 6.81, 6.97], [-5.03, 4.76, 6.97], [-6.29, 6.21, 7.88], [-7.55, 5.36, 7.88], [-5.03, 8.0, 9.11], [-3.78, 7.12, 9.11], [-6.29, 6.23, 10.36], [-5.03, 8.9, 10.36], [-5.03, 8.01, 11.62], [-3.77, 7.12, 11.62], [-6.29, 6.23, 12.88], [-7.55, 5.34, 12.88], [-5.03, 8.01, 14.14], [-3.77, 7.12, 14.14], [-6.29, 6.23, 15.39], [-7.55, 5.34, 15.39], [-5.03, 8.01, 16.65], [-3.77, 7.12, 16.65], [-6.29, 6.23, 17.92], [-5.03, 8.9, 17.93], [-5.03, 8.03, 19.21], [-3.78, 7.14, 19.17], [-6.22, 6.15, 20.47], [-7.54, 5.4, 20.52], [-6.29, 6.81, 6.97], [-5.03, 8.31, 6.97], [-1.26, 6.21, 7.88], [-2.52, 5.36, 7.88], [-2.52, 4.44, 9.11], [-1.26, 3.56, 9.11], [-1.26, 6.23, 10.36], [-2.52, 5.34, 10.36], [-2.52, 4.45, 11.62], [-1.26, 3.56, 11.62], [-3.77, 2.67, 12.88], [-2.52, 5.34, 12.88], [-2.52, 4.45, 14.14], [-1.26, 3.56, 14.14], [-3.77, 2.67, 15.39], [-2.52, 5.34, 15.39], [-2.52, 4.45, 16.65], [-1.26, 3.56, 16.65], [-3.77, 2.66, 17.9], [-2.51, 5.34, 17.9], [-2.52, 4.44, 19.17], [-1.26, 3.56, 19.19], [-1.3, 6.26, 20.35], [-2.53, 5.41, 20.32], [-3.78, 3.25, 6.97], [-2.52, 4.76, 6.97], [1.26, 2.65, 7.88], [-0.0, 1.8, 7.88], [-0.0, 0.89, 9.11], [-8.81, 7.12, 9.11], [1.26, 2.67, 10.36], [0.0, 1.78, 10.36], [0.0, 0.89, 11.62], [-8.81, 7.12, 11.62], [1.26, 2.67, 12.88], [0.0, 1.78, 12.88], [0.0, 0.89, 14.14], [-8.81, 7.12, 14.14], [1.26, 2.67, 15.39], [0.0, 1.78, 15.39], [0.0, 0.89, 16.65], [-8.81, 7.12, 16.65], [1.25, 2.68, 17.92], [0.0, 1.79, 17.91], [0.0, 0.91, 19.16], [-8.82, 7.11, 19.18], [1.29, 2.66, 20.39], [0.0, 1.83, 20.43], [1.26, 3.25, 6.97], [-0.0, 1.2, 6.97], [-1.26, 2.65, 7.88], [-2.52, 1.8, 7.88], [-0.0, 4.44, 9.11], [1.26, 3.56, 9.11], [-1.26, 2.67, 10.36], [0.0, 5.34, 10.36], [0.0, 4.45, 11.62], [1.26, 3.56, 11.62], [-1.26, 2.67, 12.88], [0.0, 5.34, 12.88], [0.0, 4.45, 14.14], [1.26, 3.56, 14.14], [-1.26, 2.67, 15.39], [0.0, 5.34, 15.39], [0.0, 4.45, 16.65], [1.26, 3.56, 16.65], [-1.25, 2.67, 17.92], [-2.51, 1.78, 17.92], [-0.02, 4.46, 19.21], [1.25, 3.58, 19.18], [-1.28, 2.65, 20.47], [-2.57, 1.85, 20.47], [-1.26, 3.25, 6.97], [-0.0, 4.76, 6.97], [-1.94, 4.06, 46.78], [-4.37, 5.66, 46.4], [-7.12, 6.19, 45.88], [-0.08, 5.06, 44.98], [0.71, 2.39, 44.91], [-3.56, 7.79, 44.78], [-2.41, 5.42, 43.38], [-8.1, 9.39, 42.88], [-7.65, 6.58, 42.52], [-1.68, 2.09, 41.86], [-3.84, 3.66, 41.36], [-5.08, 7.19, 41.29], [-8.73, 7.08, 40.1], [0.1, 3.49, 40.04], [-2.05, 5.05, 39.46], [-6.1, 7.91, 38.89], [-5.74, 4.95, 38.55], [-1.26, 1.81, 37.95], [0.48, 0.57, 36.92], [-5.1, 4.55, 36.31], [-2.22, 5.15, 35.97], [-6.28, 8.01, 35.4], [1.63, 2.45, 34.83], [-2.11, 2.42, 34.76], [-3.25, 5.87, 33.57], [-7.01, 5.84, 33.51], [-9.15, 7.4, 32.94], [-3.14, 3.15, 32.36], [-0.26, 3.75, 32.02], [-5.84, 7.73, 31.42], [-4.11, 6.49, 30.4], [0.38, 3.34, 29.78], [-9.32, 7.5, 29.45], [-3.32, 3.24, 28.88], [-5.47, 4.8, 28.3], [-6.7, 8.34, 28.24], [-0.29, 1.11, 27.05], [-1.53, 4.63, 26.99], [-3.71, 6.19, 26.42], [-7.61, 9.07, 25.81], [-7.5, 6.24, 25.04], [-2.96, 2.95, 24.96], [-1.24, 1.6, 24.02], [-7.63, 8.24, 22.39], [-5.04, 7.37, 22.26], [0.07, 0.32, 21.8], [-1.13, 4.2, 22.25], [-4.4, 4.03, 21.87]], "largest_force_eV_per_A": 0.192}, "notes_on_the_results": {"warnings": ["Alone, the slab of C has states deep in its gap, as a face that isn't fully reconstructed does. Its bare levels, the dipole and the work may therefore be far from a real surface's, and so may the line-up where the crystals hardly bond.", "Alone, the slab of BiSe₂ has states deep in its gap, as a face that isn't fully reconstructed does. Its bare levels, the dipole and the work may therefore be far from a real surface's, and so may the line-up where the crystals hardly bond.", "The joined cell has next to no gap in r²SCAN, so the offsets depend on how the states there are filled.", "The joined cell has rearranged, moving an atom of Se in BiSe₂ by 2.8 Å, and another search could end elsewhere.", "The crystals have begun to react or mix, and the values include that. These atoms have lost at least half of their shortest bonds to their own crystal, and are bonded to the other: 1 Se of BiSe₂ (from Bi to C).", "Alone, the slab of BiSe₂ has rearranged, moving an atom of Bi by 4.0 Å. Its bare levels are that slab's, and the work is measured against it.", "The joined cell is the search's own, and wasn't started again from the lower bare film, so it may not be the lowest. A lower one would have a higher work, and could have another line-up and dipole.", "The comparison with measurements had each search's own bare slabs and joined cell, so it doesn't test a work that is found this way.", "The comparison with measurements had no search of the whole zone, and took every spin–orbit shift from r²SCAN, so it doesn't test how the edges of BiSe₂ are found here."], "why_null": "Values of valence_offset_eV, conduction_offset_eV, interface_dipole_eV, alignment, bare_ionisation_energy_eV, bare_electron_affinity_eV and work_of_separation_J_per_m2 that aren't known to be sound are left out."}, "run_times": ["structure search with the learned potential PET-MAD and D3 (192 atoms): 988 s on 16 vCPUs (AMD EPYC).", "r²SCAN+rVV10 potentials and edges of a bulk crystal in our DFT code, 2 runs (2 to 12 atoms): 7 to 14 s each on 16 vCPUs (AMD EPYC).", "HSE06 band edges of a bulk crystal in our DFT code, 2 runs (2 to 12 atoms): 4 to 15 s each on 16 vCPUs (AMD EPYC).", "r²SCAN+rVV10 relaxation of a slab in our DFT code, 3 runs (48 to 192 atoms): 77 to 784 s each on 16 vCPUs (AMD EPYC).", "r²SCAN+rVV10 single point of a slab in our DFT code, 3 runs (48 to 192 atoms): 60 to 202 s each on 16 vCPUs (AMD EPYC, Intel Xeon).", "r²SCAN+rVV10 relaxation of the film that starts from the table's slab in our DFT code (48 atoms): 94 s on 16 vCPUs (Intel Xeon).", "r²SCAN+rVV10 single point of the film that starts from the table's slab in our DFT code (48 atoms): 239 s on 16 vCPUs (Intel Xeon).", "HSE06 band edges of C, at listed points and over the zone, in our DFT code (2 atoms): 6 s on 16 vCPUs (AMD EPYC).", "HSE06 band edges of BiSe₂, at listed points and over the zone, in our DFT code (12 atoms): 23 s on 16 vCPUs (AMD EPYC).", "HSE06 band edges of BiSe₂ over the zone, without and with spin–orbit coupling, each started from r²SCAN, in our DFT code (12 atoms): 514 s on 16 vCPUs (Intel Xeon)."]}